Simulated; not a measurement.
{"formula": "TiPtZn", "space_group": "Cmcm", "property": "plasma frequency and Fermi velocity", "method": {"name": "r²SCAN", "program": "The DFT code and BoltzTraP2 26.3.1", "known_error": "In our tests on 28 metals, its plasma frequencies missed the measured ones by 13% in the median and were mostly too high, most of all in the magnets Fe and FeSn, at 1.7 and 2.6 times the measured."}, "notes": ["BoltzTraP2 interpolated the bands from 968 irreducible k-points. The sums over the Fermi surface are at 300 K, without spin–orbit coupling. The plasma frequency is Drude's, unscreened. All electrons are taken to have one mean free path λ, which isn't calculated. Correlations that make electrons heavier are left out."], "caution": "The crystal's structure or ground state is in some doubt; see the notes after the results.", "values": {"plasma_frequency_eV": 3.26, "rms_fermi_velocity_1e5_m_per_s": 3.72, "resistivity_times_mean_free_path_1e-16_ohm_m2": 19.1, "lowest_plasma_frequency_eV": 3.04, "highest_plasma_frequency_eV": 3.44, "resistivity_times_mean_free_path_along_best_axis_1e-16_ohm_m2": 16.5, "resistivity_times_mean_free_path_along_worst_axis_1e-16_ohm_m2": 22.2}, "structure": {"cell": {"a": 4.282, "b": 8.357, "c": 5.146}, "sites": [["Ti", "4c", 0, 0.298, 0.25], ["Pt", "4c", 0, 0.6169, 0.25], ["Zn", "4a", 0, 0, 0]], "relaxed_in": "r²SCAN", "starting_structure": "a guess, made by putting other elements into another crystal's structure, and relaxing or resizing it with learned potentials"}, "ground_state": {"method": "r²SCAN", "program": "dft", "energy_above_hull_meV_per_atom": 0, "magnetic_order": "none"}, "notes_on_the_results": {"notes": ["The plasma frequency is 3.44 eV along b, 3.27 along c and 3.04 along a, with a root mean square of 3.26. On their own k-mesh, these sums have 0.45 states per eV and atom at the Fermi level.", "The resistivity times λ is 16.5 × 10⁻¹⁶ Ω m² along b, 19.4 along c and 22.2 along a, with a harmonic mean of 19.1.", "The remaining notes are on the crystal's structure and ground state.", "Learned potentials relaxed some other structures of this formula and put them higher, and DFT didn't calculate them, so one may still be lower."]}, "run_times": {"this_property": ["r²SCAN single point with band energies, 3 runs (6 atoms, 480 k-points): from 13 s (bands at 156 k-points) to 24 s (bands at 320 k-points) on 4 vCPUs (AMD EPYC), summing to 56 s.", "r²SCAN single point with band energies, 2 runs (6 atoms, 480 k-points): 8 s (bands at 360 k-points) and 11 s (bands at 968 k-points) on 16 vCPUs (AMD EPYC).", "BoltzTraP2, band interpolation and Boltzmann transport, 3 runs (6 atoms, 4 bands): from 7 s (360 irreducible k-points) to 10 s (968 irreducible k-points) on 4 vCPUs (AMD EPYC), summing to 25 s.", "Together these used 10 vCPU-minutes."]}}